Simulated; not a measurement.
{"formula": "Ni2IrSe4", "space_group": "Imma", "property": "magnetocrystalline anisotropy and orbital moments", "method": {"name": "r²SCAN with spin–orbit coupling, in the projected form, by second variation, summed by tetrahedra, without the spins' canting", "program": "dft", "known_error": "On 20 ferromagnetic metals in our tests, given their measured structures and orders, it had the measured easy direction for 16 and the anisotropy constant within a factor of two for 10, but another order can reverse its sign. r²SCAN has no unique form for spins that can tilt. On 60 random magnets with small cells, in the DFT code but with smearing, older PAW data and coarser k-meshes, the spin–orbit part in its multicollinear form, which we trust less, differed from the projected form's by a median of 21%, and had the other sign for 6."}, "notes": ["With so heavy an element, second variation can be a third off a self-consistent result.", "The anisotropy is for 0 K, and includes the dipolar energy. We haven't tested the orbital moments against measurements.", "The remaining notes are on the crystal's structure and ground state.", "Without a U, r²SCAN can turn an insulating sulfide or selenide with moments into a metal, as r²SCAN did GaV₄S₈ in our tests, though most such metals had no gap in HSE06 either."], "caution": "The crystal's structure or ground state is in some doubt; see the notes after the results.", "structure": {"cell": {"a": 7.06, "b": 7.24, "c": 10.092}, "sites": [["Ni", "4c", 0.25, 0.25, 0.25], ["Ni", "4e", 0, 0.25, 0.6289], ["Ir", "4a", 0, 0, 0], ["Se", "8h", 0, 0.016, 0.2455], ["Se", "8i", 0.2382, 0.25, 0.0096]], "relaxed_in": "r²SCAN", "starting_structure": "a guess, made by putting other elements into a known structure and scaling its cell"}, "values": {"anisotropy_constant_MJ_per_m3": 0.035, "anisotropy_energy_meV_per_magnetic_atom": 0.014, "easy_axis": "a", "hard_axis": "b", "direction_is_clear_of_the_k_point_error": false, "orbital_moments_μB": {"spins along a": {"Ni1": 0.038, "Ni2": 0.043, "Ir": 0.02, "Se1": -0.003}, "spins along c": {"Ni1": 0.038, "Ni2": 0.05, "Ir": 0.014, "Se1": 0.001}}}, "ground_state": {"method": "r²SCAN", "program": "dft", "energy_above_hull_meV_per_atom": 15, "magnetic_order": "ferrimagnetic", "kind_of_order_is_decided_in_this_method": false}, "notes_on_the_results": {"notes": ["In the calculated order, spins are parallel out to 3.53 Å, and opposed in all of the Ni1–Ni2 pairs at 4.21 Å and in none of the Ni2–Ni2 pairs at 4.29 Å. An element's sites are numbered as they come in the structure. The real crystal's pattern can be another.", "Spin–orbit coupling is added to the collinear state by second variation. In r²SCAN the spin moments within atomic spheres are Ni1 −0.64, Ni2 0.53, Ir 0.07 μB.", "The easiest direction comes out as a. Spins along c cost 0.014 meV per magnetic atom more, and along b, the hardest, 0.336. The barrier between the first two is K = 0.035 MJ/m³, to within about 0.213 from the k-points and how they are summed. K is too near its error, so which direction is easier isn't settled.", "In meV per magnetic atom, the energy along c less that along a is made of −0.158 from spin–orbit coupling in second variation with smearing, +0.172 from removing the smearing and +0.001 from the dipolar fields between the atoms (without a sample's shape). Half the change in each element's spin–orbit energy is Ni +0.009, Ir −0.070, Se −0.125. That splits what two elements cause together equally between them, and would add up to the first part if second order were exact. The shares leave out what removing the smearing adds, so they are at best a rough guide to which element causes the anisotropy.", "Orbital moments are means over a site's atoms, projected on orthogonalised (Löwdin) atomic orbitals, in second variation, and positive where parallel to the atom's spin.", "The dipolar part is summed over the spin density of the run without spin–orbit coupling. It leaves out each atom's field on itself, taking an atom to be all the points that lie nearest to it.", "In its projected form, r²SCAN sees the spin density only along the direction that is being tested, so a tilt of the spins away from that direction has no exchange field. Symmetry lets the spins cant when they lie along some of these directions. The projected form leaves out the energy of that canting, which can exceed the whole anisotropy, and reverse its sign.", "The finest k-mesh has 4,860 points. The directions' energies are summed on it by tetrahedra, which have no smearing but converge more slowly with the k-mesh. The density, the spin and orbital moments and the elements' shares have a Gaussian smearing of 0.1 eV. The PAW data and the cutoff, of 627 eV, are the defaults of the DFT code.", "The remaining notes are on the crystal's structure and ground state.", "DFT often gives a metal weak moments that the real one lacks, so this one's may not be real."]}, "run_times": {"this_property": ["r²SCAN single point (14 atoms, 180 k-points, spin-polarised): 69 s on 8 vCPUs (Intel Xeon).", "NumPy and SciPy, dipolar sum over the spin density: 12 s on 8 vCPUs (Intel Xeon).", "r²SCAN single point with force-theorem magnetic anisotropy, continued from the converged state, 2 runs (14 atoms, 180 k-points, spin-polarised): 9.2 min (1,440-point k-mesh for the non-self-consistent bands) and 22 min (4,860-point k-mesh for the non-self-consistent bands) on 8 vCPUs (Intel Xeon).", "Together these used 4.3 vCPU-hours."]}}